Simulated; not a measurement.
{"material": "Cmcm MgTi₂O₅(001) on I4/m Ga₂Te₅(100)", "family": "junctions of semiconductors and insulators", "design": {"substrate": "Ga2Te5", "film": "MgTi2O5", "fit": 1}, "method": "One abrupt interface between two stoichiometric slabs in vacuum, at 0 K, with the film strained to the substrate. Indices are on the axes of each space group's standard setting. Each crystal was relaxed beforehand in r²SCAN+rVV10 in VASP. The learned potential PET-MAD ranked its faces and endings, and with D3 chose the arrangement, and but for magnetic metals and some other magnets set the film's thinning and inner displacements and each slab's far face, which DFT holds as they are. r²SCAN+rVV10 in our DFT code (PAW, 480 eV, dipole correction) relaxed up to 6 Å on each side of the interface, and the same atoms of each slab alone, for up to three pairs of endings. The values are those of the pair with the highest work of separation less the cost of its two cuts, which is the potential's less what the bare slabs gain in DFT. Band edges are those of the unstrained bulk crystals in HSE06, plus any spin–orbit shift from r²SCAN in VASP, lined up by the atoms' potentials in each slab's middle, and followed to the interface along any field there.", "check_against_measurements": {"summary": "The valence offsets were compared with published measurements on 103 pairs, whatever face was measured, and the conduction offsets on 40, many of them derived from measured gaps. They were 0.91 and 0.93 eV off (root mean square). Half of the valence offsets were within 0.38 eV, but 19 missed by over 1 eV, and the worst by 3.9 eV. Sorted afterwards, those with a face that is said to be made neutral by a partly filled plane, or with a warning of a field, did no better than predicting no change, and those with a gap of over 6 eV were about 1.2 eV off. The work and the dipole are unchecked. About a fifth of the library was added after this comparison: most of its magnets, ordered alloys and semimetals, every crystal of over 24 atoms, and those with Pr, Nd or a noble gas.", "properties": {"valence offset": {"bar": "missed, with a mean error in a change of 0.92 eV, against a bar of 0.35 and 1.76 for predicting no change", "least_change_taken_as_resolved": "0.95 eV"}, "conduction offset": {"bar": "missed, with a mean error in a change of 0.70 eV, against a bar of 0.35 and 1.42 for predicting no change", "least_change_taken_as_resolved": "0.95 eV"}}}, "known_limit": "Our DFT code often warns that a k-mesh, which is shifted off Γ, lacks the crystal's symmetry. For 107 bulk crystals with that warning, the HSE06 gaps were within 0.1 eV of VASP's. Its effect on the slabs is untested.", "warnings": ["Nothing tests how far the two crystals would react in time, or whether this interface could be grown. Other faces, endings or oxygen contents can give very different values."], "substrate": {"formula": "Ga2Te5", "space_group": "I4/m", "lattice_lengths_A": [8.016, 8.016, 6.861], "face": "(100)", "cells_in_the_ending": 1, "outer_planes_before_relaxing": "Te₂, Ga₂Te at 1.5 Å, Te₂ at 2.9 Å", "on_the_relaxed_bare_face": "each element's outermost atom lies at a depth of 0.0 Å for Te and 1.4 Å for Ga", "hse06_gap_eV": 1.5, "r2scan_rvv10_gap_without_spin_orbit_coupling_eV": 1.18, "spin_orbit_coupling_included": true, "bare_ionisation_energy_eV": 5.9, "bare_electron_affinity_eV": 4.4}, "film": {"formula": "MgTi2O5", "space_group": "Cmcm", "lattice_lengths_A": [3.732, 9.705, 9.969], "face": "(001)", "cells_in_the_ending": 1, "outer_planes_before_relaxing": "MgO, O at 1.4 Å, TiO at 1.8 Å", "on_the_relaxed_bare_face": "each element's outermost atom lies at a depth of 0.0 Å for O, 0.1 Å for Mg and 1.7 Å for Ti", "note": "The lattice lengths are the unstrained crystal's, and the bare levels the strained film's.", "hse06_gap_eV": 4.45, "r2scan_rvv10_gap_without_spin_orbit_coupling_eV": 3.23, "spin_orbit_coupling_included": false, "bare_ionisation_energy_eV": 6.4, "bare_electron_affinity_eV": 1.95}, "fit": "6 cells of MgTi₂O₅(001) on 2 of Ga₂Te₅(100), with [1-10] along [01-1], in 110.0 Å² and 276 atoms; the film is strained by +2.9% and −1.6% in the plane and −0.3% along its normal", "values": {"valence_offset_eV": -0.57, "conduction_offset_eV": 2.39, "work_of_separation_J_per_m2": 0.26, "shortest_distance_across_A": 2.96, "interface_dipole_eV": -0.06, "alignment": "straddling (type I), with the lower conduction edge in Ga₂Te₅ and the higher valence edge in Ga₂Te₅"}, "standard_errors": {"valence_offset_eV": 0.65, "conduction_offset_eV": 0.65, "interface_dipole_eV": 0.21, "shortest_distance_across_A": 0.05}, "definitions": {"valence_offset_eV": "The film's valence edge less the substrate's.", "conduction_offset_eV": "The film's conduction edge less the substrate's.", "work_of_separation_J_per_m2": "The energy to part the interface into two relaxed slabs, with the film still strained.", "shortest_distance_across_A": "The shortest distance between an atom of the substrate and one of the film.", "interface_dipole_eV": "How far joining raises the film's levels against the substrate's, from where a common vacuum level puts them.", "standard_errors": "Rough allowances for tied endings, a field in a slab, charge in r²SCAN's bands or a semimetal's gap on the k-mesh. They aren't statistical, and leave out the method's own error."}, "search": ["the learned potential PET-MAD, with D3's dispersion, relaxed 32 placings of 2 pairs of endings, and has a work of separation of 0.36 J/m² for this one", "Ga₂Te₅ ends, before relaxing and in one cell of its face, in Te₂, Ga₂Te at 1.5 Å, Te₂ at 2.9 Å", "MgTi₂O₅ ends, before relaxing and in one cell of its face, in MgO, O at 1.4 Å, TiO at 1.8 Å"], "other_endings": ["in the same DFT with MgTi₂O₅ ending in O, TiO at 0.5 Å, TiO at 1.8 Å, O at 2.3 Å, which ranks 0.01 J/m² behind: valence offset −1.88 eV, conduction offset +1.08 eV, dipole +0.36 eV and work of separation 0.25 J/m², with a bare ionisation energy of 8.13 eV for MgTi₂O₅ and O–Te nearest across (its joined cell's furthest atom, of Te, moved 0.53 Å)", "another pair of endings ties with the first, in this ranking or in the potential's alone, so its values could have come first"], "bonding": "shortest distance across 2.96 Å (Mg–Te, the film's atom first); contacts within 1.17 times their covalent radii and 0.7 Å of both atoms' shortest: Mg–Te 2.7 per nm² at 2.96–3.14 Å", "structure": {"cell_A": [[6.861, 8.016, 0.0], [-6.861, 8.016, 0.0], [0.0, 0.0, 57.6]], "symbols": "Te Te Ga Ga Te Te Te Te Te Ga Ga Te Te Te Te Te Ga Ga Te Te Te Te Te Ga Ga Te Te Te Te Te Ga Ga Te Te Te Te Te Ga Ga Te Te Te Te Te Ga Ga Te Te Te Te Te Ga Ga Te Te Te Te Te Ga Ga Te Te Te Te Te Ga Ga Te Te Te Te Te Ga Ga Te Te Te Te Te Ga Ga Te Te Te O Ti O O Ti O Mg O O Ti O O Ti O Mg O O Ti O O Ti O Mg O O Ti O O Ti O Mg O O Ti O O Ti O Mg O O Ti O O Ti O Mg O O Ti O O Ti O Mg O O Ti O O Ti O Mg O O Ti O O Ti O Mg O O Ti O O Ti O Mg O O Ti O O Ti O Mg O O Ti O O Ti O Mg O O Ti O O Ti O Mg O O Ti O O Ti O Mg O O Ti O O Ti O Mg O O Ti O O Ti O Mg O O Ti O O Ti O Mg O O Ti O O Ti O Mg O O Ti O O Ti O Mg O O Ti O O Ti O Mg O O Ti O O Ti O Mg O O Ti O O Ti O Mg O O Ti O O Ti O Mg O O Ti O O Ti O Mg O", "substrate_atoms": 84, "positions_from_the_learned_potential_A": [[-3.43, 9.3, 6.93], [-0.0, 6.47, 6.85], [-5.19, 7.83, 8.26], [-1.67, 7.83, 8.26], [-3.43, 11.84, 8.53], [-0.0, 9.4, 9.64], [3.43, 6.61, 9.85], [-0.0, 5.33, 10.8], [-3.43, 10.47, 10.95], [-1.72, 12.02, 12.29], [1.72, 4.01, 12.29], [0.0, 0.0, 12.29], [3.43, 5.49, 13.66], [-0.0, 2.64, 13.78], [-3.43, 9.38, 14.82], [-0.0, 6.53, 14.94], [-5.15, 8.02, 16.3], [-1.72, 8.02, 16.3], [3.43, 4.01, 16.3], [-0.0, 1.48, 17.66], [3.43, 6.65, 17.79], [0.0, 5.37, 18.82], [-3.43, 10.54, 18.94], [-1.72, 12.02, 20.31], [1.72, 4.01, 20.31], [0.0, 0.0, 20.31], [3.43, 5.49, 21.67], [0.0, 2.64, 21.79], [-3.43, 9.38, 22.83], [-0.0, 6.53, 22.95], [-5.15, 8.02, 24.32], [-1.72, 8.02, 24.32], [3.43, 4.01, 24.32], [-0.0, 1.52, 25.71], [3.44, 6.69, 25.82], [0.11, 5.42, 26.76], [-3.42, 10.59, 27.03], [-1.77, 12.1, 28.47], [1.75, 4.08, 28.43], [6.76, 8.05, 28.07], [3.41, 5.24, 30.05], [-0.16, 2.77, 29.68], [3.43, 9.3, 6.93], [-0.0, 14.49, 6.85], [1.67, 7.83, 8.26], [5.19, 7.83, 8.26], [3.43, 11.84, 8.53], [-0.0, 1.38, 9.64], [-3.43, 6.61, 9.85], [-0.0, 13.35, 10.8], [3.43, 10.47, 10.95], [-1.72, 4.01, 12.29], [1.72, 12.02, 12.29], [0.0, 8.02, 12.29], [-3.43, 5.49, 13.66], [-0.0, 10.66, 13.78], [3.43, 9.38, 14.82], [-0.0, 14.55, 14.94], [1.72, 8.02, 16.3], [5.15, 8.02, 16.3], [3.43, 12.02, 16.3], [0.0, 9.5, 17.66], [-3.43, 6.65, 17.79], [0.0, 13.39, 18.82], [3.43, 10.54, 18.94], [-1.72, 4.01, 20.31], [1.72, 12.02, 20.31], [0.0, 8.02, 20.31], [-3.43, 5.49, 21.67], [-0.0, 10.66, 21.79], [3.43, 9.38, 22.83], [-0.0, 14.55, 22.95], [1.72, 8.02, 24.32], [5.15, 8.02, 24.32], [-3.43, 4.01, 24.32], [0.0, 9.53, 25.72], [-3.43, 6.69, 25.79], [-0.07, 13.41, 26.84], [3.43, 10.7, 27.02], [-1.75, 4.29, 28.3], [1.82, 12.3, 28.39], [0.14, 8.1, 28.1], [-3.37, 5.94, 29.49], [0.15, 10.76, 29.7], [-2.83, 6.97, 50.75], [1.16, 12.54, 50.1], [-3.78, 4.41, 50.3], [-5.05, 6.25, 49.04], [-3.15, 6.07, 49.12], [0.89, 11.79, 48.47], [1.41, 13.23, 47.11], [-3.42, 5.36, 47.18], [0.92, 11.79, 45.81], [-3.12, 6.15, 45.34], [-5.04, 6.28, 45.29], [-3.75, 4.45, 44.06], [1.2, 12.6, 44.01], [-2.84, 6.95, 43.54], [-3.33, 5.55, 42.19], [1.49, 13.41, 42.19], [-2.84, 6.95, 40.84], [1.2, 12.59, 40.38], [-3.75, 4.45, 40.32], [-5.03, 6.28, 39.09], [-3.12, 6.15, 39.04], [0.92, 11.79, 38.57], [1.41, 13.2, 37.2], [-3.42, 5.35, 37.23], [0.9, 11.78, 35.87], [-3.12, 6.16, 35.4], [-5.03, 6.3, 35.37], [-3.78, 4.42, 34.18], [1.19, 12.6, 34.02], [-2.86, 6.92, 33.52], [-3.4, 5.42, 32.37], [1.47, 13.47, 32.36], [0.6, 10.98, 50.75], [-2.27, 8.54, 50.1], [-0.35, 8.42, 50.3], [-1.62, 10.26, 49.04], [0.28, 10.08, 49.12], [-2.54, 7.78, 48.47], [-2.02, 9.22, 47.11], [0.01, 9.37, 47.18], [-2.51, 7.79, 45.81], [0.31, 10.16, 45.34], [-1.6, 10.29, 45.29], [-0.32, 8.46, 44.06], [-2.23, 8.59, 44.01], [0.59, 10.96, 43.54], [0.1, 9.56, 42.19], [-1.94, 9.4, 42.19], [0.59, 10.96, 40.84], [-2.23, 8.59, 40.38], [-0.32, 8.45, 40.32], [-1.6, 10.29, 39.09], [0.31, 10.16, 39.04], [-2.51, 7.78, 38.57], [-2.03, 9.18, 37.19], [0.01, 9.34, 37.24], [-2.53, 7.78, 35.85], [0.31, 10.17, 35.42], [-1.59, 10.31, 35.37], [-0.35, 8.42, 34.16], [-2.25, 8.59, 33.97], [0.59, 10.93, 33.56], [0.05, 9.46, 32.41], [-1.93, 9.47, 32.33], [-6.27, 8.31, 50.75], [4.59, 5.86, 50.1], [-0.35, 13.76, 50.3], [5.24, 7.59, 49.04], [0.28, 15.42, 49.12], [4.32, 5.11, 48.47], [4.84, 6.55, 47.11], [0.01, 14.71, 47.18], [4.35, 5.11, 45.81], [0.31, 15.5, 45.34], [5.26, 7.62, 45.29], [-0.32, 13.8, 44.06], [4.63, 5.92, 44.01], [-6.27, 8.29, 43.54], [0.1, 14.9, 42.19], [4.92, 6.72, 42.19], [-6.27, 8.29, 40.84], [4.63, 5.91, 40.38], [-0.32, 13.8, 40.32], [5.26, 7.62, 39.09], [0.31, 15.5, 39.04], [4.35, 5.11, 38.57], [4.83, 6.52, 37.2], [0.01, 14.69, 37.24], [4.32, 5.12, 35.88], [0.32, 15.52, 35.43], [5.26, 7.64, 35.37], [-0.35, 13.77, 34.23], [4.62, 5.94, 34.05], [-6.25, 8.27, 33.57], [0.05, 14.78, 32.5], [4.97, 6.82, 32.37], [0.6, 5.64, 50.75], [-2.27, 3.19, 50.1], [-0.35, 3.08, 50.3], [-1.62, 4.91, 49.04], [0.28, 4.73, 49.12], [4.32, 10.45, 48.47], [-2.02, 3.88, 47.11], [0.01, 4.02, 47.18], [4.35, 10.46, 45.81], [0.31, 4.81, 45.34], [-1.6, 4.95, 45.29], [-0.32, 3.11, 44.06], [-2.23, 3.24, 44.01], [0.59, 5.62, 43.54], [0.1, 4.21, 42.19], [-1.94, 4.05, 42.19], [0.59, 5.61, 40.84], [-2.23, 3.24, 40.38], [-0.32, 3.11, 40.32], [-1.6, 4.95, 39.09], [0.31, 4.81, 39.04], [4.35, 10.46, 38.57], [-2.03, 3.85, 37.19], [0.01, 4.01, 37.23], [4.3, 10.45, 35.88], [0.31, 4.82, 35.41], [-1.61, 4.95, 35.35], [-0.34, 3.07, 34.2], [-2.25, 3.26, 34.01], [0.58, 5.58, 33.53], [0.04, 4.05, 32.43], [-1.92, 4.1, 32.39], [-2.83, 12.32, 50.75], [1.16, 1.86, 50.1], [-3.78, 9.76, 50.3], [1.81, 3.58, 49.04], [-3.15, 11.41, 49.12], [0.89, 1.1, 48.47], [1.41, 2.54, 47.11], [-3.42, 10.7, 47.18], [0.92, 1.11, 45.81], [-3.12, 11.49, 45.34], [1.83, 3.61, 45.29], [-3.75, 9.79, 44.06], [1.2, 1.91, 44.01], [-2.84, 12.3, 43.54], [-3.33, 10.89, 42.19], [1.49, 2.72, 42.19], [-2.84, 12.29, 40.84], [1.2, 1.91, 40.38], [-3.75, 9.79, 40.32], [1.83, 3.61, 39.09], [-3.12, 11.49, 39.04], [0.92, 1.1, 38.57], [1.4, 2.52, 37.2], [-3.42, 10.69, 37.24], [0.91, 1.1, 35.89], [-3.11, 11.5, 35.42], [1.84, 3.63, 35.36], [-3.75, 9.78, 34.2], [1.21, 1.93, 34.03], [-2.81, 12.29, 33.57], [-3.36, 10.83, 32.4], [1.55, 2.78, 32.4], [4.03, 9.65, 50.75], [1.16, 7.2, 50.1], [3.08, 7.08, 50.3], [1.81, 8.92, 49.04], [3.71, 8.74, 49.12], [0.89, 6.44, 48.47], [1.41, 7.89, 47.11], [3.44, 8.03, 47.18], [0.92, 6.45, 45.81], [3.74, 8.82, 45.34], [1.83, 8.96, 45.29], [3.11, 7.12, 44.06], [1.2, 7.25, 44.01], [4.02, 9.62, 43.54], [3.53, 8.22, 42.19], [1.49, 8.06, 42.19], [4.02, 9.62, 40.84], [1.2, 7.25, 40.38], [3.11, 7.12, 40.32], [1.83, 8.96, 39.09], [3.74, 8.82, 39.04], [0.92, 6.45, 38.57], [1.4, 7.85, 37.19], [3.43, 8.01, 37.24], [0.88, 6.44, 35.85], [3.73, 8.84, 35.42], [1.82, 8.96, 35.35], [3.08, 7.07, 34.19], [1.17, 7.26, 33.99], [4.01, 9.59, 33.55], [3.47, 8.08, 32.46], [1.52, 8.13, 32.33]], "relaxed_positions_A": [[-3.43, 9.3, 6.93], [-0.0, 6.47, 6.85], [-5.19, 7.83, 8.26], [-1.67, 7.83, 8.26], [-3.43, 11.84, 8.53], [-0.0, 9.4, 9.64], [3.43, 6.61, 9.85], [-0.0, 5.33, 10.8], [-3.43, 10.47, 10.95], [-1.72, 12.02, 12.29], [1.72, 4.01, 12.29], [0.0, 0.0, 12.29], [3.43, 5.49, 13.66], [0.0, 2.64, 13.78], [-3.43, 9.38, 14.82], [0.0, 6.53, 14.94], [-5.15, 8.02, 16.3], [-1.72, 8.02, 16.3], [3.43, 4.01, 16.3], [0.0, 1.48, 17.66], [3.43, 6.65, 17.79], [0.0, 5.37, 18.82], [-3.43, 10.54, 18.94], [-1.72, 12.02, 20.31], [1.72, 4.01, 20.31], [0.0, 0.0, 20.31], [3.43, 5.49, 21.67], [0.0, 2.64, 21.79], [-3.43, 9.38, 22.83], [0.0, 6.53, 22.95], [-5.15, 8.02, 24.32], [-1.72, 8.02, 24.32], [3.43, 4.01, 24.32], [-0.0, 1.53, 25.69], [3.43, 6.68, 25.81], [0.09, 5.4, 26.79], [-3.42, 10.61, 26.99], [-1.78, 12.14, 28.45], [1.75, 4.08, 28.46], [6.76, 8.15, 28.07], [3.4, 5.28, 30.05], [-0.15, 2.66, 29.69], [3.43, 9.3, 6.93], [-0.0, 14.49, 6.85], [1.67, 7.83, 8.26], [5.19, 7.83, 8.26], [3.43, 11.84, 8.53], [-0.0, 1.38, 9.64], [-3.43, 6.61, 9.85], [-0.0, 13.35, 10.8], [3.43, 10.47, 10.95], [-1.72, 4.01, 12.29], [1.72, 12.02, 12.29], [0.0, 8.02, 12.29], [-3.43, 5.49, 13.66], [0.0, 10.66, 13.78], [3.43, 9.38, 14.82], [0.0, 14.55, 14.94], [1.72, 8.02, 16.3], [5.15, 8.02, 16.3], [3.43, 12.02, 16.3], [0.0, 9.5, 17.66], [-3.43, 6.65, 17.79], [0.0, 13.39, 18.82], [3.43, 10.54, 18.94], [-1.72, 4.01, 20.31], [1.72, 12.02, 20.31], [0.0, 8.02, 20.31], [-3.43, 5.49, 21.67], [0.0, 10.66, 21.79], [3.43, 9.38, 22.83], [0.0, 14.55, 22.95], [1.72, 8.02, 24.32], [5.15, 8.02, 24.32], [-3.43, 4.01, 24.32], [0.0, 9.53, 25.72], [-3.43, 6.67, 25.78], [-0.07, 13.39, 26.81], [3.41, 10.68, 26.98], [-1.75, 4.23, 28.32], [1.79, 12.28, 28.37], [0.11, 8.16, 28.12], [-3.38, 5.88, 29.49], [0.11, 10.74, 29.7], [-2.84, 6.96, 50.74], [1.16, 12.54, 50.09], [-3.78, 4.4, 50.29], [-5.05, 6.24, 49.03], [-3.15, 6.06, 49.11], [0.89, 11.78, 48.46], [1.41, 13.22, 47.11], [-3.42, 5.35, 47.17], [0.92, 11.78, 45.81], [-3.12, 6.14, 45.34], [-5.04, 6.27, 45.29], [-3.75, 4.44, 44.05], [1.2, 12.59, 44.0], [-2.84, 6.94, 43.53], [-3.33, 5.54, 42.18], [1.49, 13.4, 42.18], [-2.84, 6.94, 40.83], [1.2, 12.59, 40.37], [-3.75, 4.44, 40.31], [-5.04, 6.27, 39.08], [-3.12, 6.14, 39.03], [0.92, 11.78, 38.56], [1.41, 13.19, 37.2], [-3.42, 5.35, 37.21], [0.89, 11.78, 35.86], [-3.12, 6.14, 35.4], [-5.03, 6.28, 35.33], [-3.78, 4.4, 34.16], [1.18, 12.59, 34.01], [-2.85, 6.92, 33.51], [-3.4, 5.39, 32.41], [1.47, 13.45, 32.33], [0.6, 10.97, 50.74], [-2.27, 8.53, 50.09], [-0.35, 8.41, 50.29], [-1.62, 10.25, 49.03], [0.28, 10.07, 49.11], [-2.55, 7.77, 48.46], [-2.02, 9.21, 47.11], [0.01, 9.36, 47.17], [-2.51, 7.78, 45.81], [0.31, 10.15, 45.34], [-1.6, 10.28, 45.29], [-0.32, 8.45, 44.05], [-2.23, 8.58, 44.0], [0.59, 10.95, 43.53], [0.1, 9.55, 42.18], [-1.94, 9.39, 42.18], [0.59, 10.95, 40.83], [-2.23, 8.58, 40.37], [-0.32, 8.45, 40.31], [-1.6, 10.28, 39.08], [0.31, 10.15, 39.03], [-2.51, 7.78, 38.56], [-2.03, 9.17, 37.19], [0.01, 9.35, 37.21], [-2.54, 7.78, 35.83], [0.31, 10.15, 35.42], [-1.6, 10.3, 35.34], [-0.35, 8.4, 34.16], [-2.25, 8.57, 33.99], [0.59, 10.93, 33.54], [0.05, 9.42, 32.45], [-1.92, 9.45, 32.31], [-6.27, 8.3, 50.74], [4.59, 5.86, 50.09], [-0.35, 13.76, 50.29], [5.24, 7.58, 49.03], [0.28, 15.41, 49.11], [4.32, 5.1, 48.46], [4.84, 6.54, 47.11], [0.01, 14.7, 47.17], [4.35, 5.1, 45.81], [0.31, 15.49, 45.34], [5.26, 7.61, 45.29], [-0.32, 13.79, 44.05], [4.63, 5.91, 44.0], [-6.27, 8.28, 43.53], [0.1, 14.89, 42.18], [4.92, 6.72, 42.18], [-6.27, 8.28, 40.83], [4.63, 5.91, 40.37], [-0.32, 13.79, 40.31], [5.26, 7.61, 39.08], [0.31, 15.49, 39.03], [4.35, 5.1, 38.56], [4.83, 6.51, 37.2], [0.01, 14.7, 37.21], [4.32, 5.11, 35.85], [0.31, 15.49, 35.43], [5.26, 7.63, 35.34], [-0.35, 13.76, 34.2], [4.62, 5.91, 34.04], [-6.26, 8.27, 33.53], [0.04, 14.76, 32.49], [4.96, 6.79, 32.31], [0.6, 5.63, 50.74], [-2.27, 3.18, 50.09], [-0.35, 3.07, 50.29], [-1.62, 4.9, 49.03], [0.28, 4.72, 49.11], [4.32, 10.44, 48.46], [-2.02, 3.87, 47.11], [0.01, 4.01, 47.17], [4.35, 10.45, 45.81], [0.31, 4.81, 45.34], [-1.6, 4.94, 45.29], [-0.32, 3.1, 44.05], [-2.23, 3.23, 44.0], [0.59, 5.61, 43.53], [0.1, 4.2, 42.18], [-1.94, 4.04, 42.18], [0.59, 5.61, 40.83], [-2.23, 3.23, 40.37], [-0.32, 3.1, 40.31], [-1.6, 4.94, 39.08], [0.31, 4.8, 39.03], [4.35, 10.45, 38.56], [-2.03, 3.84, 37.2], [0.01, 4.01, 37.21], [4.31, 10.45, 35.85], [0.31, 4.81, 35.43], [-1.6, 4.95, 35.33], [-0.34, 3.06, 34.2], [-2.24, 3.24, 34.01], [0.6, 5.59, 33.53], [0.06, 4.07, 32.5], [-1.9, 4.1, 32.35], [-2.84, 12.31, 50.74], [1.16, 1.85, 50.09], [-3.78, 9.75, 50.29], [1.81, 3.57, 49.03], [-3.15, 11.4, 49.11], [0.89, 1.09, 48.46], [1.41, 2.53, 47.11], [-3.42, 10.69, 47.17], [0.92, 1.1, 45.81], [-3.12, 11.49, 45.34], [1.83, 3.6, 45.29], [-3.75, 9.78, 44.05], [1.2, 1.9, 44.0], [-2.84, 12.29, 43.53], [-3.33, 10.88, 42.18], [1.49, 2.71, 42.18], [-2.84, 12.29, 40.83], [1.2, 1.9, 40.37], [-3.75, 9.78, 40.31], [1.83, 3.6, 39.08], [-3.12, 11.48, 39.03], [0.92, 1.1, 38.56], [1.4, 2.5, 37.2], [-3.42, 10.69, 37.21], [0.91, 1.09, 35.86], [-3.12, 11.48, 35.42], [1.84, 3.62, 35.34], [-3.76, 9.76, 34.17], [1.2, 1.9, 34.03], [-2.82, 12.28, 33.54], [-3.37, 10.79, 32.42], [1.53, 2.78, 32.35], [4.03, 9.64, 50.74], [1.16, 7.19, 50.09], [3.08, 7.08, 50.29], [1.81, 8.91, 49.03], [3.71, 8.73, 49.11], [0.89, 6.43, 48.46], [1.41, 7.88, 47.11], [3.44, 8.02, 47.17], [0.92, 6.44, 45.81], [3.74, 8.81, 45.34], [1.83, 8.95, 45.29], [3.11, 7.11, 44.05], [1.2, 7.24, 44.0], [4.02, 9.61, 43.53], [3.53, 8.21, 42.18], [1.49, 8.05, 42.18], [4.02, 9.61, 40.83], [1.2, 7.24, 40.37], [3.11, 7.11, 40.31], [1.83, 8.95, 39.08], [3.74, 8.81, 39.03], [0.92, 6.44, 38.56], [1.4, 7.85, 37.2], [3.44, 8.02, 37.21], [0.89, 6.44, 35.85], [3.74, 8.82, 35.42], [1.82, 8.95, 35.33], [3.09, 7.07, 34.17], [1.18, 7.25, 34.01], [4.03, 9.6, 33.53], [3.48, 8.08, 32.46], [1.52, 8.11, 32.31]], "largest_force_eV_per_A": 0.064}, "run_times": ["structure search with the learned potential PET-MAD and D3 (276 atoms): 768 s on 16 vCPUs (AMD EPYC).", "r²SCAN+rVV10 potentials and edges of a bulk crystal in our DFT code, 2 runs (7 to 16 atoms): 7 to 15 s each on 16 vCPUs (Intel Xeon).", "HSE06 band edges of a bulk crystal in our DFT code, 2 runs (7 to 16 atoms): 8 to 21 s each on 16 vCPUs (AMD EPYC, Intel Xeon).", "r²SCAN+rVV10 relaxation of a slab in our DFT code, 5 runs (84 to 276 atoms): 154 to 3,220 s each on 16 vCPUs (AMD EPYC, Intel Xeon).", "r²SCAN+rVV10 single point of a slab in our DFT code, 5 runs (84 to 276 atoms): 62 to 642 s each on 16 vCPUs (AMD EPYC)."]}